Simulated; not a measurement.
{"title": "Diffusion of Ru through IrSi, as an interstitial", "series": ["Guests in IrSi, between the sites", "Ru in silicides, between the sites"], "method": "Plane-wave PAW DFT in our DFT code, in a neutral periodic cell of the ideal crystal, of fixed size, at 0 K, with no zero-point energy or spin–orbit coupling. The learned potential PET-OMat-S 1.0 proposed starting structures, and gives none of the values. r²SCAN relaxed them with quicker settings: a 2×2×2 k-mesh, a smearing of 0.2 eV, coarser grids, larger cores for a host's late metals, and plane waves that fade out around 390 eV. r²SCAN's energies are single points at those structures, on a 6×6×5 mesh (interpolated from a coarser one) with that cutoff at 570 eV and a search for lower electronic and magnetic states, and are extrapolated from a smearing of 0.1 eV to none. PBEsol, RPBE and optB86b-vdW gave single points on the coarse mesh, with spin only where r²SCAN has moments and with those structures stretched to each one's own lattice, and take r²SCAN's correction for the mesh.", "search": "The potential found 19 forms and tried 83 paths between them. r²SCAN then made 26 relaxations, screened the saddles that could matter by single points, and made 16 climbing-image elastic bands, from bent starts. No saddle's vibrations were calculated. The search lets the guest push out a host atom that stays near, but adds no other defect to the ideal crystal. This is diffusion through the perfect lattice, while in a real film grain boundaries are often much faster.", "definitions": "The migration barrier is the highest saddle of the lowest path found on which the guest can travel without end, over the defect's lowest form. The highest saddle over the guest's own element is the solution energy plus the barrier. The guest comes from hexagonal close-packed Ru. A relaxation volume is by how much the defect would swell the crystal at a fixed shape (which the bulk modulus also assumes), and directions are on the conventional cell's three axes.", "known_errors": "Interstitials' barriers in compounds haven't been checked against measurements. In tests, a final mesh 1.6 times as dense moved 9 barriers by 0.01 eV on average (0.4% of their size, and 0.03 eV at most), and 21 vacancies' formation energies by 0.03 eV on average (1.4% of their size, and 0.13 eV at most). Cells of twice the size moved 14 barriers by 0.09 eV on average (3.0% of their size, and 0.39 eV at most), and 12 vacancies' formation energies by 0.07 eV on average (2.3% of their size, and 0.29 eV at most). VASP in our DFT code's place moved 7 barriers by 0.01 eV on average (0.3% of their size, and 0.02 eV at most), and 4 vacancies' formation energies by 0.01 eV on average (0.3% of their size, and 0.02 eV at most). The search can miss a lower path or form. Of 53 routes that a test searched again, twice as hard and with other potentials, 4 ended with a saddle or a resting form over 0.1 eV lower, and 2 with one that much higher, by up to 23% of the barrier. ", "host": {"name": "IrSi", "structure": "MnP type", "space_group": "Pnma (62)", "r²SCAN lattice constants, Å": [5.54, 3.259, 6.265], "r²SCAN bulk modulus, GPa": 242, "supercell": "96 sites, at least 11.61 Å from their images", "formation energy, eV per atom": {"r²SCAN": -0.73, "PBEsol": -0.73, "RPBE": -0.66, "optB86b-vdW": -0.65}, "r²SCAN mean Bader charges, e": {"Ir": -1.32, "Si": 1.32}, "r²SCAN chemical potentials, in eV from the pure elements'": {"Ir-rich": {"Ir": 0.0, "Si": -1.46}, "Si-rich": {"Ir": -1.46, "Si": 0.0}}}, "values": {"migration barrier, eV": {"r²SCAN": 1.88, "PBEsol": 1.8, "RPBE": 1.84, "optB86b-vdW": 1.98}, "solution energy, eV": {"r²SCAN": 2.3, "PBEsol": 2.34, "RPBE": 2.04, "optB86b-vdW": 2.07}, "highest saddle over the guest's own element, eV": {"r²SCAN": 4.18, "PBEsol": 4.14, "RPBE": 3.89, "optB86b-vdW": 4.05}, "directions": "That barrier is for travel along [0 1 0] or any equivalent.", "migration barrier in all three dimensions, eV": {"r²SCAN": 2.56, "PBEsol": 2.59, "RPBE": 2.43, "optB86b-vdW": 2.54}, "agreement": "r²SCAN, PBEsol, RPBE and optB86b-vdW put the migration barrier from 1.80 to 1.98 eV, a spread of 10% of r²SCAN's value."}, "rates": {"about": "Each is log₁₀ of a rate in s⁻¹, as ν exp(−E/kT) with that functional's energy. ν is 4.8 THz, the frequency in a sine-shaped well of the limiting hop's r²SCAN height, length and mass. That leaves out the entropy and the number of equivalent hops, which can add two or more decades, and an error of 0.1 eV is 0.75 decades at 400 °C.", "one interstitial's passages over the highest saddle": {"100 °C": {"r²SCAN": -12.7, "PBEsol": -11.6, "RPBE": -12.2, "optB86b-vdW": -14.1}, "400 °C": {"r²SCAN": -1.4, "PBEsol": -0.8, "RPBE": -1.1, "optB86b-vdW": -2.1}, "800 °C": {"r²SCAN": 3.8, "PBEsol": 4.2, "RPBE": 4.0, "optB86b-vdW": 3.4}}}, "the lowest form, in r²SCAN": {"form": "The guest lies off the sites, 1.87 Å from the nearest.", "guest's nearest atoms' distances, Å": {"Si": [2.25, 2.26, 2.28, 2.32], "Ir": [2.6, 2.63, 2.64, 2.64, 2.69, 2.75]}, "guest's Bader charge, e": -1.15, "guest's Bader volume, Å³": 15.1, "guest's moment, μB": 0.0, "relaxation volume, Å³": 18.4, "atoms around the guest (x y z from it, Å)": "Si 0.01 -1.77 -1.39; Si 0.04 1.98 -1.09; Si 2.28 0.04 -0.03; Si -0.79 0.08 2.18; Ir 1.08 -1.95 1.33; Ir -1.70 -1.86 0.74; Ir -1.73 0.08 -1.98; Ir 1.07 2.03 1.30; Ir -1.71 1.94 0.73; Ir 0.99 0.16 -2.56; Si -3.35 0.04 -0.17"}, "the highest saddle, in r²SCAN": {"on a hop in which": "the guest moves 1.77 Å and an atom of Si moves 1.59 Å", "guest's nearest atoms' distances, Å": {"Si": [2.25, 2.26, 2.69, 2.72], "Ir": [2.55, 2.6, 2.71, 2.74]}, "guest's Bader charge, e": -0.54, "guest's Bader volume, Å³": 15.7, "guest's moment, μB": 0.0, "relaxation volume, Å³": 17.0, "atoms around the guest (x y z from it, Å)": "Si -0.50 0.49 -2.14; Si 2.02 -0.94 0.41; Ir 0.81 0.76 2.29; Ir -2.04 0.70 1.45; Si 1.74 2.01 0.41; Ir 0.81 -1.50 -2.11; Si -0.22 -2.69 -0.35; Ir -1.98 -1.26 -1.42; Ir 0.84 2.34 -1.79; Ir 0.78 -2.43 1.84; Si -0.96 -0.96 2.86; Ir -1.93 2.30 -1.37; Ir -1.98 -2.50 1.32"}, "path": {"about": "Energies here are r²SCAN's with the quicker settings, over form A, which is the lowest with the final ones. These hops can be repeated without end, and each round advances the guest by 3.26 Å along [0 1 0] on average.", "forms": {"A": {"energy, eV": 0.0, "form": "The guest lies off the sites, 1.87 Å from the nearest."}, "B": {"energy, eV": 1.77, "form": "The guest is on a site of Si, 0.32 Å from its centre. An atom of Si lies off the sites, 2.23 Å from the guest."}}, "hops": [{"from": "A", "to": "B", "in which": "the guest moves 1.77 Å and an atom of Si moves 1.59 Å", "top, eV": 1.88}, {"from": "B", "to": "A", "in which": "the guest moves 1.77 Å and an atom of Si moves 1.59 Å", "top, eV": 1.88}]}, "run_times": ["r²SCAN relaxation of the perfect supercell, in our DFT code (96 atoms): 40 s on 16 vCPUs (AMD EPYC).", "r²SCAN single points at the full cutoff, on the fine mesh with a search for lower electronic states, and on the coarse mesh, in our DFT code, 6 runs (96 to 97 atoms): 33 to 43 s each on one H100.", "single points in PBEsol, RPBE, optB86b-vdW, in our DFT code, 2 runs (96 to 97 atoms): 12 to 25 s each on one H100.", "relaxations of a reference crystal or molecule in each functional, in our DFT code, 8 runs (1 to 8 atoms): 8 to 105 s each on 8 vCPUs (AMD EPYC).", "a search for forms and paths with the learned potential PET-OMat-S 1.0, which only proposes structures, 2 runs (97 atoms): 1,191 to 2,097 s each on 8 vCPUs (AMD EPYC, Intel Xeon).", "a stretch of the search for the lowest path, which is many r²SCAN relaxations and elastic bands, in our DFT code (97 atoms): 318 s on one H100."]}